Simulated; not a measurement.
{"material": "Fm-3m NaBr(110) on Pnma GdAlO₃(100)", "family": "junctions of semiconductors and insulators", "design": {"substrate": "GdAlO3", "film": "NaBr", "fit": 1}, "method": "One abrupt interface between two stoichiometric slabs in vacuum, at 0 K, with the film strained to the substrate. Indices are on the axes of each space group's standard setting. Each crystal was relaxed beforehand in r²SCAN+rVV10 in VASP. The learned potential PET-MAD ranked its faces and endings, and with D3 chose the arrangement, and but for magnetic metals and some other magnets set the film's thinning and inner displacements and each slab's far face, which DFT holds as they are. r²SCAN+rVV10 in our DFT code (PAW, 480 eV, dipole correction) relaxed up to 6 Å on each side of the interface, and the same atoms of each slab alone, for up to three pairs of endings. The values are those of the pair with the highest work of separation less the cost of its two cuts, which is the potential's less what the bare slabs gain in DFT. Band edges are those of the unstrained bulk crystals in HSE06, plus any spin–orbit shift from r²SCAN in VASP, lined up by the atoms' potentials in each slab's middle, and followed to the interface along any field there.", "check_against_measurements": {"summary": "The valence offsets were compared with published measurements on 103 pairs, whatever face was measured, and the conduction offsets on 40, many of them derived from measured gaps. They were 0.91 and 0.93 eV off (root mean square). Half of the valence offsets were within 0.38 eV, but 19 missed by over 1 eV, and the worst by 3.9 eV. Sorted afterwards, those with a face that is said to be made neutral by a partly filled plane, or with a warning of a field, did no better than predicting no change, and those with a gap of over 6 eV were about 1.2 eV off. The work and the dipole are unchecked. About a fifth of the library was added after this comparison: most of its magnets, ordered alloys and semimetals, every crystal of over 24 atoms, and those with Pr, Nd or a noble gas.", "properties": {"valence offset": {"bar": "missed, with a mean error in a change of 0.92 eV, against a bar of 0.35 and 1.76 for predicting no change", "least_change_taken_as_resolved": "0.95 eV"}, "conduction offset": {"bar": "missed, with a mean error in a change of 0.70 eV, against a bar of 0.35 and 1.42 for predicting no change", "least_change_taken_as_resolved": "0.95 eV"}}}, "known_limit": "Where our DFT code holds a lanthanide's 4f shell in the core, it uses pslibrary's PAW files with an added f projector. That projector was set by agreement with VASP, so a repeat in VASP isn't wholly independent. Our DFT code often warns that a k-mesh, which is shifted off Γ, lacks the crystal's symmetry. For 107 bulk crystals with that warning, the HSE06 gaps were within 0.1 eV of VASP's. Its effect on the slabs is untested.", "warnings": ["The 4f electrons of Gd are held in the core, as for a trivalent atom, by pslibrary's PAW files with an added f projector that was set by agreement with VASP.", "Nothing tests how far the two crystals would react in time, or whether this interface could be grown. Other faces, endings or oxygen contents can give very different values."], "substrate": {"formula": "GdAlO3", "space_group": "Pnma", "lattice_lengths_A": [5.278, 7.403, 5.214], "face": "(100)", "cells_in_the_ending": 1, "outer_planes_before_relaxing": "O₂, GdAl₂O₂ at 1.1 Å, Gd at 1.3 Å, O₂ at 2.3 Å", "on_the_relaxed_bare_face": "each element's outermost atom lies at a depth of 0.0 Å for O, 0.7 Å for Gd and 1.0 Å for Al", "hse06_gap_eV": 6.84, "r2scan_rvv10_gap_without_spin_orbit_coupling_eV": 5.81, "spin_orbit_coupling_included": true, "bare_ionisation_energy_eV": 7.83, "bare_electron_affinity_eV": 0.99}, "film": {"formula": "NaBr", "space_group": "Fm-3m", "lattice_lengths_A": [5.89, 5.89, 5.89], "face": "(110)", "cells_in_the_ending": 1, "outer_planes_before_relaxing": "NaBr, NaBr at 2.1 Å", "on_the_relaxed_bare_face": "each element's outermost atom lies at a depth of 0.0 Å for Br and 0.2 Å for Na", "note": "The lattice lengths are the unstrained crystal's, and the bare levels the strained film's.", "hse06_gap_eV": 5.34, "r2scan_rvv10_gap_without_spin_orbit_coupling_eV": 5.01, "spin_orbit_coupling_included": true, "bare_ionisation_energy_eV": 6.95, "bare_electron_affinity_eV": 1.61}, "fit": "3 cells of NaBr(110) on 2 of GdAlO₃(100), with [1-1-2] along [010], in 77.2 Å² and 194 atoms; the film is strained by +2.6% and +2.2% in the plane and −1.6% along its normal", "values": {"valence_offset_eV": 0.74, "conduction_offset_eV": -0.75, "work_of_separation_J_per_m2": 0.64, "shortest_distance_across_A": 2.36, "interface_dipole_eV": -0.13, "alignment": "straddling (type I), with the lower conduction edge in NaBr and the higher valence edge in NaBr"}, "standard_errors": {}, "definitions": {"valence_offset_eV": "The film's valence edge less the substrate's.", "conduction_offset_eV": "The film's conduction edge less the substrate's.", "work_of_separation_J_per_m2": "The energy to part the interface into two relaxed slabs, with the film still strained.", "shortest_distance_across_A": "The shortest distance between an atom of the substrate and one of the film.", "interface_dipole_eV": "How far joining raises the film's levels against the substrate's, from where a common vacuum level puts them."}, "search": ["the learned potential PET-MAD, with D3's dispersion, relaxed 32 placings, and has a work of separation of 0.71 J/m² for this one", "GdAlO₃ ends, before relaxing and in one cell of its face, in O₂, GdAl₂O₂ at 1.1 Å, Gd at 1.3 Å, O₂ at 2.3 Å", "NaBr ends, before relaxing and in one cell of its face, in NaBr, NaBr at 2.1 Å", "the potential has no spin, and was given Y in place of Gd"], "other_endings": [], "bonding": "shortest distance across 2.36 Å (Na–O, the film's atom first); contacts within 1.17 times their covalent radii and 0.7 Å of both atoms' shortest: Na–O 5.2 per nm² at 2.36–2.50 Å, Br–Gd 2.6 per nm² at 2.88–3.01 Å", "structure": {"cell_A": [[0.0, 7.403, 0.0], [-10.429, 0.0, 0.0], [0.0, 0.0, 50.4]], "symbols": "O O Gd O Al Al O Gd O O O O Gd O Al Al O Gd O O O O Gd O Al Al O Gd O O O O Gd O Al Al O Gd O O O O Gd O Al Al O Gd O O O O Gd O Al Al O Gd O O O O Gd O Al Al O Gd O O O O Gd O Al Al O Gd O O O O Gd O Al Al O Gd O O O O Gd O Al Al O Gd O O O O Gd O Al Al O Gd O O O O Gd O Al Al O Gd O O O O Gd O Al Al O Gd O O O O Gd O Al Al O Gd O O Na Br Na Br Na Br Na Br Na Br Na Br Na Br Na Br Na Br Na Br Na Br Na Br Na Br Na Br Na Br Na Br Na Br Na Br Na Br Na Br Na Br Na Br Na Br Na Br Na Br Na Br Na Br", "substrate_atoms": 140, "positions_from_the_learned_potential_A": [[-1.66, 3.58, 7.1], [-1.65, 0.12, 7.1], [-2.44, 5.55, 7.78], [-4.78, 1.85, 7.83], [-5.34, 0.09, 8.1], [-5.34, 3.61, 8.1], [-0.23, 5.55, 8.05], [-2.57, 1.85, 8.16], [-3.71, 4.0, 9.04], [-3.7, 7.11, 9.04], [-1.05, 3.39, 9.64], [-1.05, 0.31, 9.64], [-5.1, 5.55, 10.38], [-3.04, 1.85, 10.54], [-2.61, 0.01, 10.63], [-2.61, 3.69, 10.63], [-2.19, 5.55, 10.71], [-0.04, 1.85, 10.94], [-4.12, 4.01, 11.75], [-4.12, 7.09, 11.75], [-1.54, 3.39, 12.2], [-1.54, 0.32, 12.2], [-2.66, 5.55, 13.07], [-4.82, 1.85, 13.2], [-5.21, 0.0, 13.28], [-5.21, 3.7, 13.28], [-0.4, 5.55, 13.37], [-2.56, 1.85, 13.5], [-3.73, 4.0, 14.41], [-3.73, 7.1, 14.41], [-1.12, 3.4, 14.79], [-1.12, 0.3, 14.79], [-5.16, 5.55, 15.71], [-3.0, 1.85, 15.84], [-2.61, 0.0, 15.92], [-2.61, 3.7, 15.92], [-2.21, 5.55, 16.0], [-0.05, 1.85, 16.14], [-4.1, 4.0, 17.05], [-4.1, 7.1, 17.05], [-1.49, 3.4, 17.43], [-1.49, 0.3, 17.43], [-2.66, 5.55, 18.35], [-4.82, 1.85, 18.48], [-5.21, 0.0, 18.56], [-5.21, 3.7, 18.56], [-0.4, 5.55, 18.64], [-2.56, 1.85, 18.78], [-3.68, 4.02, 19.65], [-3.68, 7.08, 19.64], [-1.09, 3.39, 20.1], [-1.09, 0.31, 20.1], [-5.19, 5.54, 20.9], [-3.03, 1.85, 21.08], [-2.62, 7.4, 21.21], [-2.62, 3.7, 21.21], [-2.15, 5.55, 21.29], [-0.1, 1.84, 21.46], [-4.17, 4.05, 22.23], [-4.16, 7.04, 22.19], [-1.56, 3.4, 22.83], [-1.57, 0.31, 22.84], [-2.62, 5.56, 23.59], [-4.83, 1.84, 23.69], [-5.11, 7.3, 23.72], [-5.09, 3.77, 23.8], [-0.43, 5.58, 23.97], [-2.72, 1.82, 24.26], [-3.56, 3.9, 24.81], [-3.67, 7.16, 24.8], [-6.87, 3.58, 7.1], [-6.87, 0.12, 7.1], [-7.66, 5.55, 7.78], [-9.99, 1.85, 7.83], [-0.12, 0.09, 8.1], [-0.12, 3.61, 8.1], [-5.45, 5.55, 8.05], [-7.78, 1.85, 8.16], [-8.92, 4.0, 9.04], [-8.92, 7.11, 9.04], [-6.27, 3.39, 9.64], [-6.27, 0.31, 9.64], [-10.32, 5.55, 10.38], [-8.26, 1.85, 10.54], [-7.82, 0.01, 10.63], [-7.82, 3.69, 10.63], [-7.4, 5.55, 10.71], [-5.26, 1.85, 10.94], [-9.33, 4.01, 11.75], [-9.33, 7.09, 11.75], [-6.75, 3.39, 12.2], [-6.75, 0.32, 12.2], [-7.87, 5.55, 13.07], [-10.03, 1.85, 13.2], [0.0, 0.0, 13.28], [0.0, 3.7, 13.28], [-5.61, 5.55, 13.37], [-7.77, 1.85, 13.5], [-8.94, 4.0, 14.41], [-8.94, 7.1, 14.41], [-6.33, 3.4, 14.79], [-6.33, 0.3, 14.79], [-10.38, 5.55, 15.71], [-8.22, 1.85, 15.84], [-7.82, 0.0, 15.92], [-7.82, 3.7, 15.92], [-7.42, 5.55, 16.0], [-5.26, 1.85, 16.14], [-9.31, 4.0, 17.05], [-9.31, 7.1, 17.05], [-6.7, 3.4, 17.43], [-6.7, 0.3, 17.43], [-7.87, 5.55, 18.35], [-10.03, 1.85, 18.48], [0.0, 0.0, 18.56], [0.0, 3.7, 18.56], [-5.61, 5.55, 18.64], [-7.77, 1.85, 18.78], [-8.89, 4.02, 19.64], [-8.89, 7.08, 19.65], [-6.31, 3.4, 20.1], [-6.31, 0.3, 20.1], [-10.37, 5.56, 20.9], [-8.24, 1.85, 21.12], [-7.81, 7.39, 21.23], [-7.82, 3.72, 21.22], [-7.4, 5.55, 21.35], [-5.3, 1.86, 21.46], [-9.39, 4.01, 22.19], [-9.38, 7.1, 22.23], [-6.73, 3.4, 22.83], [-6.72, 0.32, 22.82], [-7.91, 5.54, 23.75], [-10.17, 1.85, 23.72], [-10.31, 7.36, 23.79], [-10.36, 3.79, 23.69], [-5.72, 5.54, 24.08], [-7.95, 1.91, 24.08], [-8.94, 3.81, 24.78], [-8.74, 7.34, 24.79], [-3.7, 5.52, 43.09], [-1.96, 0.57, 43.3], [-3.7, 1.81, 41.33], [-5.44, 6.75, 41.21], [-3.71, 5.51, 39.15], [-1.96, 0.58, 39.2], [-3.7, 1.81, 37.14], [-5.44, 6.74, 37.14], [-3.7, 5.51, 35.09], [-1.96, 0.57, 35.09], [-3.7, 1.81, 33.04], [-5.44, 6.74, 33.04], [-3.69, 5.5, 30.92], [-2.02, 0.61, 30.94], [-3.6, 1.8, 28.77], [-5.37, 6.75, 28.76], [-4.03, 5.49, 26.5], [-1.4, 1.02, 26.65], [-7.18, 0.58, 43.09], [-5.44, 3.04, 43.3], [-7.17, 4.28, 41.33], [-8.92, 1.81, 41.21], [-7.18, 0.58, 39.15], [-5.44, 3.04, 39.2], [-7.18, 4.28, 37.14], [-8.92, 1.81, 37.14], [-7.18, 0.57, 35.09], [-5.44, 3.04, 35.09], [-7.18, 4.28, 33.04], [-8.92, 1.81, 33.04], [-7.16, 0.53, 31.02], [-5.36, 2.99, 30.89], [-7.18, 4.19, 29.12], [-8.94, 1.79, 29.11], [-7.58, 0.3, 27.09], [-6.27, 2.68, 26.38], [-0.23, 3.05, 43.09], [-8.91, 5.51, 43.3], [-0.22, 6.75, 41.33], [-1.96, 4.28, 41.21], [-0.23, 3.04, 39.15], [-8.91, 5.51, 39.2], [-0.23, 6.74, 37.14], [-1.96, 4.28, 37.14], [-0.23, 3.04, 35.09], [-8.92, 5.51, 35.09], [-0.23, 6.74, 33.04], [-1.96, 4.28, 33.04], [-0.28, 3.1, 30.99], [-8.92, 5.51, 31.13], [-0.32, 6.76, 29.05], [-2.09, 4.34, 28.69], [-10.08, 3.23, 26.89], [-8.9, 5.5, 27.48]], "relaxed_positions_A": [[-1.66, 3.58, 7.1], [-1.65, 0.12, 7.1], [-2.44, 5.55, 7.78], [-4.78, 1.85, 7.83], [-5.34, 0.09, 8.1], [-5.34, 3.61, 8.1], [-0.23, 5.55, 8.05], [-2.57, 1.85, 8.16], [-3.71, 4.0, 9.04], [-3.7, 7.11, 9.04], [-1.05, 3.39, 9.64], [-1.05, 0.31, 9.64], [-5.1, 5.55, 10.38], [-3.04, 1.85, 10.54], [-2.61, 0.01, 10.63], [-2.61, 3.69, 10.63], [-2.19, 5.55, 10.71], [-0.04, 1.85, 10.94], [-4.12, 4.01, 11.75], [-4.12, 7.09, 11.75], [-1.54, 3.39, 12.2], [-1.54, 0.32, 12.2], [-2.66, 5.55, 13.07], [-4.82, 1.85, 13.2], [-5.21, 0.0, 13.28], [-5.21, 3.7, 13.28], [-0.4, 5.55, 13.37], [-2.56, 1.85, 13.5], [-3.73, 4.0, 14.41], [-3.73, 7.1, 14.41], [-1.12, 3.4, 14.79], [-1.12, 0.3, 14.79], [-5.16, 5.55, 15.71], [-3.0, 1.85, 15.84], [-2.61, 0.0, 15.92], [-2.61, 3.7, 15.92], [-2.21, 5.55, 16.0], [-0.05, 1.85, 16.14], [-4.1, 4.0, 17.05], [-4.1, 7.1, 17.05], [-1.49, 3.4, 17.43], [-1.49, 0.3, 17.43], [-2.66, 5.55, 18.35], [-4.82, 1.85, 18.48], [-5.21, 0.0, 18.56], [-5.21, 3.7, 18.56], [-0.4, 5.55, 18.64], [-2.56, 1.85, 18.78], [-3.71, 3.99, 19.68], [-3.71, 7.11, 19.67], [-1.11, 3.4, 20.1], [-1.11, 0.29, 20.1], [-5.19, 5.54, 20.93], [-2.98, 1.85, 21.14], [-2.61, 7.4, 21.22], [-2.61, 3.71, 21.22], [-2.18, 5.55, 21.27], [-0.1, 1.84, 21.47], [-4.13, 4.03, 22.27], [-4.12, 7.06, 22.24], [-1.52, 3.43, 22.83], [-1.53, 0.28, 22.84], [-2.61, 5.56, 23.62], [-4.88, 1.84, 23.74], [-5.09, 7.3, 23.75], [-5.07, 3.76, 23.82], [-0.38, 5.58, 23.99], [-2.7, 1.81, 24.28], [-3.56, 3.88, 24.85], [-3.67, 7.17, 24.84], [-6.87, 3.58, 7.1], [-6.87, 0.12, 7.1], [-7.66, 5.55, 7.78], [-9.99, 1.85, 7.83], [-0.12, 0.09, 8.1], [-0.12, 3.61, 8.1], [-5.45, 5.55, 8.05], [-7.78, 1.85, 8.16], [-8.92, 4.0, 9.04], [-8.92, 7.11, 9.04], [-6.27, 3.39, 9.64], [-6.27, 0.31, 9.64], [-10.32, 5.55, 10.38], [-8.26, 1.85, 10.54], [-7.82, 0.01, 10.63], [-7.82, 3.69, 10.63], [-7.4, 5.55, 10.71], [-5.26, 1.85, 10.94], [-9.33, 4.01, 11.75], [-9.33, 7.09, 11.75], [-6.75, 3.39, 12.2], [-6.75, 0.32, 12.2], [-7.87, 5.55, 13.07], [-10.03, 1.85, 13.2], [0.0, 0.0, 13.28], [0.0, 3.7, 13.28], [-5.61, 5.55, 13.37], [-7.77, 1.85, 13.5], [-8.94, 4.0, 14.41], [-8.94, 7.1, 14.41], [-6.33, 3.4, 14.79], [-6.33, 0.3, 14.79], [-10.38, 5.55, 15.71], [-8.22, 1.85, 15.84], [-7.82, 0.0, 15.92], [-7.82, 3.7, 15.92], [-7.42, 5.55, 16.0], [-5.26, 1.85, 16.14], [-9.31, 4.0, 17.05], [-9.31, 7.1, 17.05], [-6.7, 3.4, 17.43], [-6.7, 0.3, 17.43], [-7.87, 5.55, 18.35], [-10.03, 1.85, 18.48], [0.0, 0.0, 18.56], [0.0, 3.7, 18.56], [-5.61, 5.55, 18.64], [-7.77, 1.85, 18.78], [-8.92, 3.99, 19.67], [-8.92, 7.11, 19.68], [-6.33, 3.41, 20.1], [-6.33, 0.29, 20.1], [-10.37, 5.56, 20.93], [-8.2, 1.85, 21.19], [-7.81, 7.39, 21.24], [-7.81, 3.71, 21.22], [-7.44, 5.55, 21.32], [-5.27, 1.85, 21.46], [-9.35, 3.98, 22.24], [-9.34, 7.12, 22.28], [-6.69, 3.44, 22.82], [-6.68, 0.27, 22.81], [-7.9, 5.54, 23.76], [-10.22, 1.85, 23.8], [-10.29, 7.36, 23.83], [-10.34, 3.79, 23.72], [-5.67, 5.54, 24.11], [-7.94, 1.91, 24.05], [-8.93, 3.8, 24.82], [-8.74, 7.35, 24.84], [-3.76, 5.52, 43.15], [-2.01, 0.58, 43.37], [-3.75, 1.82, 41.4], [-5.49, 6.75, 41.28], [-3.76, 5.52, 39.22], [-2.01, 0.58, 39.26], [-3.75, 1.81, 37.2], [-5.49, 6.75, 37.2], [-3.75, 5.52, 35.15], [-2.02, 0.58, 35.15], [-3.75, 1.81, 33.1], [-5.49, 6.75, 33.1], [-3.75, 5.51, 30.95], [-2.08, 0.62, 31.01], [-3.67, 1.8, 28.78], [-5.44, 6.75, 28.8], [-4.14, 5.48, 26.48], [-1.44, 1.03, 26.75], [-7.23, 0.59, 43.15], [-5.49, 3.05, 43.37], [-7.22, 4.29, 41.4], [-8.97, 1.82, 41.28], [-7.23, 0.58, 39.22], [-5.49, 3.05, 39.26], [-7.23, 4.28, 37.2], [-8.97, 1.81, 37.2], [-7.23, 0.58, 35.15], [-5.49, 3.05, 35.15], [-7.23, 4.28, 33.1], [-8.97, 1.81, 33.1], [-7.2, 0.52, 31.06], [-5.42, 3.0, 30.97], [-7.21, 4.2, 29.13], [-8.97, 1.79, 29.18], [-7.68, 0.3, 27.08], [-6.29, 2.68, 26.45], [-0.28, 3.06, 43.15], [-8.96, 5.52, 43.37], [-0.27, 6.75, 41.4], [-2.02, 4.29, 41.28], [-0.28, 3.05, 39.22], [-8.97, 5.52, 39.26], [-0.28, 6.75, 37.2], [-2.02, 4.28, 37.2], [-0.28, 3.05, 35.15], [-8.97, 5.52, 35.15], [-0.28, 6.75, 33.1], [-2.02, 4.28, 33.1], [-0.34, 3.12, 30.99], [-8.97, 5.51, 31.2], [-0.39, 6.77, 29.11], [-2.17, 4.35, 28.76], [-10.0, 3.16, 26.86], [-9.01, 5.5, 27.55]], "largest_force_eV_per_A": 0.077}, "run_times": ["structure search with the learned potential PET-MAD and D3 (194 atoms): 460 s on 16 vCPUs (AMD EPYC).", "r²SCAN+rVV10 potentials and edges of a bulk crystal in our DFT code (20 atoms): 5 s on 16 vCPUs (AMD EPYC).", "HSE06 band edges of a bulk crystal in our DFT code (20 atoms): 28 s on 16 vCPUs (AMD EPYC).", "r²SCAN+rVV10 potentials and edges of a bulk crystal in our DFT code (2 atoms): 4 s on 16 vCPUs (AMD EPYC).", "HSE06 band edges of a bulk crystal in our DFT code (2 atoms): 5 s on 16 vCPUs (AMD EPYC).", "r²SCAN+rVV10 relaxation of a slab in our DFT code, 2 runs (140 to 194 atoms): 570 to 2,692 s each on 16 vCPUs (Intel Xeon).", "r²SCAN+rVV10 single point of a slab in our DFT code, 2 runs (140 to 194 atoms): 138 to 1,737 s each on 16 vCPUs (AMD EPYC, Intel Xeon).", "r²SCAN+rVV10 relaxation of a slab in our DFT code (54 atoms): 44 s on 16 vCPUs (Intel Xeon).", "r²SCAN+rVV10 single point of a slab in our DFT code (54 atoms): 27 s on 16 vCPUs (Intel Xeon)."]}